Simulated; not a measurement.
{"series": "Wet etching by HO₂⁻, as an oxidant, with 3 further water molecules: Si–GeH₃, with H or GeH₃ on the centre", "what_changes": "the number of GeH₃ groups on the centre", "about": "These values are gathered from the members' own records, and the series may have further members that aren't given here. A pair of members is compared in the methods that have both. The methods disagree on it if two put it in opposite orders, each by more than any stated margin, and it's otherwise too close to tell if one is within that margin. Signs are counted likewise. A percentage is null where the mean size is within the margin. Agreement between methods doesn't show that they're right.", "quantities": [{"quantity": "the free-energy barrier at 25 °C, in kJ/mol, as the largest rise from the separate reactants, their complex or an intermediate", "methods_and_checks": ["Each cluster is a free molecule, whose name gives the bond that breaks after a dash, or as atoms 1 and 2 of its SMILES, and one step's rate isn't a film's etch rate. The functionals' values are def2-TZVPD single points by PySCF 2.15.1, in SMD water unless another continuum is named, on B3LYP-D4's structures, which a learned potential proposed, and with B3LYP-D4's vibrations. Any CCSD(T) is Psi4 1.11's DLPNO, with MP2's correction to the basis limit and ωB97M-V's solvation. The separate reactants are the cluster alone, and the etchant with its waters, each at 1 mol/L but for water, which is pure. Every method's barrier is along the path whose top is the lowest found by ωB97M-V, though it may start from a minimum beside that path, and every method's highest free energy is on that same path, which needn't be the lowest by the other methods. These calculations missed their check against measurements. ωB97M-V's barriers are 13 kJ/mol (17%) off on average for molecules in water, and order 49 of 53 clearly different pairs rightly, but its differences are about as far off as the measured ones are large. Against films' etch rates it's 27 kJ/mol (30%) off for Si, Ge and their compounds, and 44 (54%) too low for metals' oxides. It orders only 24 of 35 clear pairs of films rightly, and wrongly makes nitride faster than silica in dilute HF, and Ge slower than Si in H₂O₂.", "In our oxidations by peroxides, ωB97M-V is on average 14 kJ/mol (about 12% of the barrier) above CCSD(T) at 100 highest saddles whose O–O is over 1.7 Å, by up to 49, but on average level with it at 292 shorter ones. So a barrier with a long O–O is probably too high, and its choice between two mechanisms with unlike O–O lengths is unreliable.", "The products' complex is the lowest oxidised form that was found, which may lie further steps beyond the last saddle."], "members": [{"member": "SiH₃–GeH₃", "note": "Oxidation in several steps.", "ωB97M-V": 61.8, "PBE0-D3(BJ)": 54.9, "r²SCAN-D4": 45.9, "LC-ωPBE-D3(BJ)": 87.7, "CCSD(T)": 52.6}, {"member": "SiH₂(GeH₃)–GeH₃", "note": "Oxidation in several steps.", "ωB97M-V": 70.4, "PBE0-D3(BJ)": 60.3, "r²SCAN-D4": 41.1, "LC-ωPBE-D3(BJ)": 100.0, "CCSD(T)": 58.9, "ωB97M-V in C-PCM": 61.4}, {"member": "SiH(GeH₃)₂–GeH₃", "note": "Oxidation in several steps.", "ωB97M-V": 76.6, "PBE0-D3(BJ)": 66.6, "r²SCAN-D4": 47.1, "LC-ωPBE-D3(BJ)": 109.0, "ωB97M-V in C-PCM": 65.4}, {"member": "Si(GeH₃)₃–GeH₃", "note": "Oxidation in several steps.", "ωB97M-V": 84.4, "PBE0-D3(BJ)": 77.4, "r²SCAN-D4": 53.7, "LC-ωPBE-D3(BJ)": 118.5, "ωB97M-V in C-PCM": 78.2}]}, {"quantity": "the path's highest free energy above the separate reactants at 25 °C, in kJ/mol", "methods_and_checks": ["Each cluster is a free molecule, whose name gives the bond that breaks after a dash, or as atoms 1 and 2 of its SMILES, and one step's rate isn't a film's etch rate. The functionals' values are def2-TZVPD single points by PySCF 2.15.1, in SMD water unless another continuum is named, on B3LYP-D4's structures, which a learned potential proposed, and with B3LYP-D4's vibrations. Any CCSD(T) is Psi4 1.11's DLPNO, with MP2's correction to the basis limit and ωB97M-V's solvation. The separate reactants are the cluster alone, and the etchant with its waters, each at 1 mol/L but for water, which is pure. Every method's barrier is along the path whose top is the lowest found by ωB97M-V, though it may start from a minimum beside that path, and every method's highest free energy is on that same path, which needn't be the lowest by the other methods. These calculations missed their check against measurements. ωB97M-V's barriers are 13 kJ/mol (17%) off on average for molecules in water, and order 49 of 53 clearly different pairs rightly, but its differences are about as far off as the measured ones are large. Against films' etch rates it's 27 kJ/mol (30%) off for Si, Ge and their compounds, and 44 (54%) too low for metals' oxides. It orders only 24 of 35 clear pairs of films rightly, and wrongly makes nitride faster than silica in dilute HF, and Ge slower than Si in H₂O₂.", "In our oxidations by peroxides, ωB97M-V is on average 14 kJ/mol (about 12% of the barrier) above CCSD(T) at 100 highest saddles whose O–O is over 1.7 Å, by up to 49, but on average level with it at 292 shorter ones. So a barrier with a long O–O is probably too high, and its choice between two mechanisms with unlike O–O lengths is unreliable.", "The products' complex is the lowest oxidised form that was found, which may lie further steps beyond the last saddle."], "members": [{"member": "SiH₃–GeH₃", "ωB97M-V": 61.8, "PBE0-D3(BJ)": 54.9, "r²SCAN-D4": 45.9, "LC-ωPBE-D3(BJ)": 87.7, "CCSD(T)": 52.6}, {"member": "SiH₂(GeH₃)–GeH₃", "ωB97M-V": 70.4, "PBE0-D3(BJ)": 60.3, "r²SCAN-D4": 41.1, "LC-ωPBE-D3(BJ)": 100.0, "CCSD(T)": 58.9, "ωB97M-V in C-PCM": 61.4}, {"member": "SiH(GeH₃)₂–GeH₃", "ωB97M-V": 76.6, "PBE0-D3(BJ)": 66.6, "r²SCAN-D4": 47.1, "LC-ωPBE-D3(BJ)": 109.0, "ωB97M-V in C-PCM": 65.4}, {"member": "Si(GeH₃)₃–GeH₃", "ωB97M-V": 84.4, "PBE0-D3(BJ)": 77.4, "r²SCAN-D4": 53.7, "LC-ωPBE-D3(BJ)": 118.5, "ωB97M-V in C-PCM": 78.2}]}]}